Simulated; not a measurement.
{"formula": "Y3InC3", "space_group": "Pmma", "property": "plasma frequency and Fermi velocity", "method": {"name": "r²SCAN", "program": "The DFT code and BoltzTraP2 26.3.1", "known_error": "In our tests on 28 metals, its plasma frequencies missed the measured ones by 13% in the median and were mostly too high, most of all in the magnets Fe and FeSn, at 1.7 and 2.6 times the measured."}, "notes": ["BoltzTraP2 interpolated the bands from 152 irreducible k-points. The sums over the Fermi surface are at 300 K, without spin–orbit coupling. The plasma frequency is Drude's, unscreened. All electrons are taken to have one mean free path λ, which isn't calculated. Correlations that make electrons heavier are left out."], "structure": {"cell": {"a": 7.11, "b": 3.585, "c": 10.278}, "sites": [["Y", "2e", 0.25, 0, 0.0399], ["Y", "4j", 0.0138, 0.5, 0.2915], ["In", "2e", 0.25, 0, 0.5049], ["C", "2e", 0.25, 0, 0.2806], ["C", "4j", 0.0074, 0.5, 0.9362]], "relaxed_in": "r²SCAN", "starting_structure": "a guess, made by putting other elements into another crystal's structure, and relaxing or resizing it with learned potentials"}, "values": {"plasma_frequency_eV": 3.47, "rms_fermi_velocity_1e5_m_per_s": 5.63, "resistivity_times_mean_free_path_1e-16_ohm_m2": 24.2, "lowest_plasma_frequency_eV": 2.26, "highest_plasma_frequency_eV": 4.02, "resistivity_times_mean_free_path_along_best_axis_1e-16_ohm_m2": 19.6, "resistivity_times_mean_free_path_along_worst_axis_1e-16_ohm_m2": 45.7}, "ground_state": {"method": "r²SCAN", "program": "dft", "energy_above_hull_meV_per_atom": 21, "magnetic_order": "none"}, "notes_on_the_results": {"notes": ["The plasma frequency is 4.02 eV along b, 3.84 along a and 2.26 along c, with a root mean square of 3.47. On their own k-mesh, these sums have 0.27 states per eV and atom at the Fermi level.", "The resistivity times λ is 19.6 × 10⁻¹⁶ Ω m² along b, 19.6 along a and 45.7 along c, with a harmonic mean of 24.2."]}, "run_times": {"this_property": ["r²SCAN single point with band energies, 3 runs (14 atoms, 180 k-points): from 7 s (bands at 66 k-points) to 23 s (bands at 320 k-points) on 16 vCPUs (AMD EPYC), summing to 42 s.", "BoltzTraP2, band interpolation and Boltzmann transport, 2 runs (14 atoms): 4 s (4 bands, 66 irreducible k-points) and 4 s (5 bands, 152 irreducible k-points) on 4 vCPUs (AMD EPYC).", "Together these used 12 vCPU-minutes."]}}